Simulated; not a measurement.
{"property": "local vibrational modes of a defect", "host": "wurtzite AlN", "formula": "AlN", "defect": "O on a site of N paired with S on a site of N", "symbol": "O_N–S_N", "charge": "0", "space_group_of_the_host": "P6_3mc", "series": ["Local modes of O on a site of N paired with another defect, in wurtzite AlN", "Local modes of O_N–S_N in wurtzite AlN, by charge", "Local modes of O_N–S_N(0) across hosts"], "method": "Every value is calculated by DFT, and not measured, in the plane-wave PAW program VASP 6.6.1, and is in the meta-GGA r²SCAN unless it's under another method's name. The cell has 72 sites, on the lattice of r²SCAN in our DFT code, with one mean-value k-point, a cutoff of 500 eV and the PAW files Al, N_GW_new, O_GW_new and S_GW. Each run began with a rough one in PBEsol. The form and spin that it starts from were the lowest at this charge in HSE06, in a search of many sites, shapes and spins in our DFT code, on an earlier build, in which this charge is stable for some Fermi levels. That leaves out states whose carrier spreads into the host's bands. Such a search misses a lower form in about 4% of cases. r²SCAN relaxed that start, and moved the light atom (O#1) by ±0.02 Å along three axes. The other force constants began as the perfect supercell's in r²SCAN, with guessed springs for new bonds. Those that a local mode needs were then calculated, by further moves along it, until at least 95% of it lay along calculated moves. That analysis is by our own code. To compare methods, the screened hybrid HSE06 and the GGAs PBEsol and RPBE were each set to relax the defect in that cell, and to move it there along the highest of those modes, up to three (only the highest of a degenerate set), allowing for a small change in their shape. All keep that one lattice. Each method's own would change its values. There is no dispersion term, spin–orbit coupling, temperature or zero-point expansion of the lattice.", "lab_check": "For modes of heavier atoms, r²SCAN passed a check against 45 measured lines in semiconductors, with none in an oxide. It found no mode for one. Its harmonic values of the rest were 2.0% off on average and 9% at worst, and its changes between defects in one host were 8% off, with the right sign in 269 of the 270 that were over 3%. HSE06 was about 2% off, and PBEsol and RPBE 3 to 4% too low. Over both H and heavier atoms, 45 isotope shifts were 4.6% off. Most of the measured lines were read in abstracts, reviews and tables, and no mode in a gap of the host's bands was among them.", "known_error": "In 95 defects in oxides, nitrides and other crystals with wide gaps, a cell of about twice this size changed local modes by 0.5% on average and 2.6% at most, but for one that relaxed otherwise. A 2×2×2 k-mesh changed those of about 120 defects by 0.2% on average and 3% at most. Harder PAW files at 950 eV changed 115 defects' modes by 0.5% on average and 7% at most. Moving every atom changed three defects' by at most 0.2%. A mode near a band's edge can count as local in one cell and not in another, and one can be missed if it's weakly localised, above all in a gap, or if it lies mostly on a displaced neighbour. Under 1,000 cm⁻¹ HSE06's values, which come from its forces, are now and then rough. ", "definitions": "A local mode here lies outside the perfect crystal's phonon bands (over 1% above their top, or in a gap and 2.5% clear of them), and has at least 30% of its kinetic energy on the light atoms and their neighbours. The defect's other atoms may have modes of their own, which are given apart, and only where they were calculated and lie over 2% above the bands. The point group is that of the atoms within about 3 Å of the defect, to 0.05 Å. Modes that it makes degenerate are given as one, at their mean, since the cell's shape and its k-points can split them, and can lower the point group too. Wavenumbers are harmonic unless they're called anharmonic, and are for each element's commonest isotope. Whether a mode shows in infrared absorption or Raman scattering isn't calculated. A light atom's force constants and own wavenumbers are with every other atom held, along its three principal axes, and aren't lines of a spectrum. Its quartiles are those of the wavenumbers among which its kinetic energy along that axis is shared once all atoms move. Inside the host's bands these are rough, since they rest mostly on the perfect crystal's force constants, and are no sharp lines. A small v is a vacancy.", "structure_in_r²SCAN": {"shape": "One O lies 0.68 Å from a 4-fold site of N, with 3 Al at 1.76 to 1.89 Å. One S lies on a 4-fold site of N, with 4 Al at 2.19 to 2.35 Å and 1 O at 2.72 Å. Those two atoms are 2.72 Å apart. Of the host's other atoms, these have drawn together: Al–Al from 3.11 to 2.55 Å.", "point_group": "C1", "atoms_Å": {"O#1": "0.000 0.000 0.000", "Al#2": "-0.336 0.336 -1.698", "Al#3": "-0.328 -1.479 0.942", "Al#4": "0.630 1.393 1.108", "S#5": "2.659 0.445 0.395", "N#6": "-1.902 1.292 -2.103"}, "largest_force_left_eV/Å": 0.005}, "electrons_in_r²SCAN": {"net_spin_μB": 0, "least_gap_within_one_spin_at_the_k_point_eV": 2.42, "energies_of_other_net_spins_above_it_unrelaxed_eV": {"2 μB": 1.84}}, "top_of_the_host's_phonon_bands_in_r²SCAN": "898 cm⁻¹, from the force constants of a perfect cell of 160 sites. Those lack the long-range field of the longest longitudinal optical waves, which may lie higher, or in a gap. Without that field a gap among the optical bands can also close, and a mode in it then isn't listed.", "local_modes": [{"r²SCAN_wavenumber_cm⁻¹": 607, "degeneracy": 1, "lies": "in the gap between the host's phonon bands, from 577 to 623 cm⁻¹", "shares_of_its_kinetic_energy": {"O#1": 0.34, "Al#3": 0.12, "Al#2": 0.07, "N#6": 0.06, "Al#4": 0.03}, "moves_for_a_longest_of_1": {"O#1": "-0.40 -0.82 -0.41", "Al#2": "0.07 0.12 0.30", "Al#3": "0.07 0.44 -0.11", "Al#4": "-0.01 0.23 0.05", "S#5": "0.16 0.05 0.01", "N#6": "0.18 0.03 0.43"}, "changes_of_bonds_with_those_moves": {"O#1–Al#2": -0.6, "O#1–Al#3": -0.97, "O#1–Al#4": 1.17}, "direction_of_O#1's_move": "66° from the c axis", "isotopes_in_r²SCAN": [{"change": "¹⁸O in place of ¹⁶O at O#1", "wavenumber_cm⁻¹": 596, "shift_cm⁻¹": -10.9}], "by_method_cm⁻¹": {"r²SCAN": 607, "HSE06": 604, "PBEsol": 594, "RPBE": 593}, "methods'_range_as_%_of_their_mean": 2.4}], "light_atoms_in_r²SCAN": [{"atom": "O#1", "neighbours_Å": {"Al#2": 1.763, "Al#3": 1.784, "Al#4": 1.888}, "principal_axes": [{"axis": "0.07 -0.40 0.91", "force_constant_eV/Å²": 27.2, "own_wavenumber_cm⁻¹": 679, "quartiles_cm⁻¹": [420, 780, 780]}, {"axis": "0.30 0.88 0.36", "force_constant_eV/Å²": 17.9, "own_wavenumber_cm⁻¹": 551, "quartiles_cm⁻¹": [420, 610, 610]}, {"axis": "0.95 -0.25 -0.19", "force_constant_eV/Å²": 5.14, "own_wavenumber_cm⁻¹": 296, "quartiles_cm⁻¹": [160, 240, 340]}]}], "bonds_by_method_Å": {"mean from O#1 to Al#2 and Al#3": {"r²SCAN": 1.774, "HSE06": 1.772, "PBEsol": 1.781, "RPBE": 1.784}}, "host_crystal": {"primitive_cell_Å": ["3.1071 0.0000 0.0000", "-1.5536 2.6908 0.0000", "0.0000 0.0000 4.9789"], "supercell_matrices": {"72 sites": [[-3, -1, -1], [3, 1, -1], [0, -3, 1]]}}, "run_times": ["r²SCAN relaxation, force constants and local modes, in VASP, in the small cell (72 atoms): 2,447 s on 16 vCPUs (AMD EPYC).", "HSE06 relaxation and displacements, in VASP, in the small cell (72 atoms): 581 s on 16 vCPUs (Intel Xeon).", "PBEsol relaxation and displacements, in VASP, in the small cell (72 atoms): 189 s on 16 vCPUs (AMD EPYC).", "RPBE relaxation and displacements, in VASP, in the small cell (72 atoms): 142 s on 16 vCPUs (Intel Xeon).", "r²SCAN single point at another spin, in VASP, in the small cell (72 atoms): 109 s on 16 vCPUs (Intel Xeon)."]}